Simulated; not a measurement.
{"what": "One Ar atom of 50 eV hits bare Si(100), with buckled dimers (p(2×2)), after adding 13.5 F per nm², along the normal, as an ion from a plasma would", "aimed_at": "a point 0.1 Å from the middle of the widest gap between the top atoms", "series": "Other records change one of the energy, the projectile, the angle, the aim and the surface.", "method": "Born–Oppenheimer dynamics on r²SCAN forces from plane-wave PAW DFT in VASP, at a cutoff of 400 eV, with the PAW files Si_GW, H_GW, F_GW_new and Ar_GW, the Γ point, Gaussian smearing of 0.08 eV and no dipole correction. Our script moved the atoms by velocity Verlet, with a varying time step. The slab was relaxed in r²SCAN, to forces of 0.04 eV/Å, and starts at rest, with no thermal or zero-point motion. The Ar arrives as a neutral atom with 50 eV far from the surface, and stands for an ion that has been neutralised on its way in. The atoms at the slab's back are on weak springs, with friction and a mass of at least 16 daltons, so that they take up the shock as a deep solid would. Atoms over 6.1 Å to the side of the first contact have a weaker friction, which takes up what would have spread sideways, unless the projectile has touched them or they're off their sites. Spin-polarised states are tried as atoms come loose. They're also tried every 70 steps while a bond is broken. If a trial's state is lower, and the atom or group that gains the moment is loose, that gets the difference back as motion, having been pulled back by too high a state. Otherwise the difference is lost. Whatever comes clear of the slab is taken out of the cell, and its energy is corrected for the rest of its way by calculating it and the slab apart. The run ends 60 fs after the last atom had 1 eV or was on its way out, or at a limit of time or steps. It goes on for up to 510 fs after the hardest collision while a halogen, or a projectile heavier than He, is driven in and most of the energy is potential, since it may then rebound. If a bond has changed, an atom other than H is over 2 Å from its place, or the slab has gained or lost an atom, it's then relaxed with its back held, which is a sudden quench.", "surface": "The slab was cut from the bulk crystal, with 7 atomic layers and an H-capped back. The lowest 2 layers and their H are held. The p(2×2) buckling stands in for the real face's closely related c(4×2). The modified layer is the lowest of 15,369 structures that a search on learned potentials tried, of which r²SCAN+rVV10 in our DFT code relaxed and ranked the best. It needn't be the form that a plasma leaves. For this impact it was repeated sideways, to 2 times the area. The cell is Si₁₁₂F₃₂H₃₂, over 236 Å², and 10.9 Å thick. Here only 64 atoms count as its back, and the rest are free. Before the impact, as judged by distance, 32 of the cell's 32 F atoms are already bonded to the host (as 4 SiF, 8 SiF₂ and 4 SiF₃).", "known_errors": "This is one trajectory, and no yield or mean. The first collision changes smoothly with the aim and the energy, but what leaves and what damage stays can change wholly with a shift of a few tenths of an Å, as a real surface's vibrations would bring. The surface is undamaged, where one under a plasma is soon disordered. The electrons stay in their ground state, so an ion's neutralisation energy and any heating of the electrons are left out. Along the part of its path that lies no more than 1 Å outside the slab, Lindhard and Scharff's formula puts the projectile's loss to them at 2.5 eV (5% of its energy), which is only a rough guide for so slow an atom. The usual cells' sizes and frictions were tested with the learned potential NEP89 and a ZBL repulsion, on 780 impacts of Ar at 25 to 75 eV on 13 surfaces, against cells of about 800 to 1,500 atoms, which for the amorphous ones were wider but no deeper. The projectile's fate was the same in 97%, and the energy that it kept differed by a mean 0.4% of the impact's. Where either cell lost an atom off its top, both lost as many in about 70%. The counts of broken bonds differed by 28% of their mean. This sort of impact hasn't been checked against measurements.", "depths": "Depths count down from the host's top, which is the highest atom of its own elements in the slab at rest, outside any loose molecule, and are negative above that. Bonds are judged by distance.", "first_atoms_near_the_line_of_flight_in_r²SCAN": [{"atom": "F", "depth_Å": 0.53, "off_the_line_by_Å": 1.44, "bonded_to": "1 Si", "its_shortest_bond_Å": 1.6, "Bader_charge_e": -0.85}, {"atom": "Si", "depth_Å": 3.48, "off_the_line_by_Å": 0.89, "bonded_to": "4 Si", "its_shortest_bond_Å": 2.33}, {"atom": "Si", "depth_Å": 4.78, "off_the_line_by_Å": 1.36, "bonded_to": "4 Si", "its_shortest_bond_Å": 2.37}, {"atom": "Si", "depth_Å": 6.22, "off_the_line_by_Å": 1.83, "bonded_to": "4 Si", "its_shortest_bond_Å": 2.35}], "outcome_in_r²SCAN": "The Ar hasn't left by the end, when it's 4.3 Å beneath the host's top, with 0.0 eV of kinetic energy. Knocked off the top: SiF₂. The impact reaches the slab's back, so the slab wasn't relaxed.", "the_trajectory_in_r²SCAN": {"fs": 548, "steps": 237, "the_projectile's_greatest_depth_Å": 4.65, "its_closest_approaches_Å": {"F": 1.71, "Si": 1.41}, "falls_to_a_lower_electronic_state": ["0.21 eV at 67 fs"], "what_came_clear": [{"what": "SiF₂", "through": "the top", "clear_after_fs": 344, "from_depths_Å": [-0.4, 0.2, -1.0], "kinetic_energy_far_away_eV": 0.62, "degrees_from_the_normal": 16, "cost_of_the_rest_of_its_way_when_taken_out_eV": 0.03, "kinetic_energy_of_spinning_and_vibrating_then_eV": 0.25}], "greatest_kinetic_energy_of_one_of_the_slab's_atoms_eV": {"Si": {"in_the_trajectory": 28.55, "from_a_head-on_collision_of_two_free_atoms": 48.48}, "F": {"in_the_trajectory": 3.38, "from_a_head-on_collision_of_two_free_atoms": 43.68}}, "where_the_energy_is_at_the_end_eV": {"the_motion_of_all_that_left": 0.87, "the_motion_of_all_that_stayed": 2.89, "potential_energy": 14.64, "taken_up_by_friction": 31.53, "lost_in_changes_of_electronic_state": 0.21, "lost_by_the_total's_error": -0.12}, "some_steps": {"columns": ["fs", "the projectile's depth, Å", "its kinetic energy, eV", "its nearest atom, Å", "the slab's kinetic energy, eV", "the potential energy, eV"], "rows": [[0.8, -3.0, 50.03, "F 3.25", 0.0, -0.02], [5.0, -2.35, 50.0, "F 2.89", 0.0, 0.0], [9.2, -1.7, 49.72, "F 2.65", 0.0, 0.24], [13.4, -1.05, 48.64, "F 2.14", 0.02, 1.31], [17.7, -0.4, 45.27, "F 1.78", 0.46, 4.3], [22.2, 0.24, 42.09, "F 1.75", 2.66, 5.3], [26.8, 0.88, 41.33, "F 2.06", 4.01, 4.71], [31.4, 1.51, 37.46, "Si 2.06", 4.69, 7.9], [39.0, 2.35, 11.86, "Si 1.41", 14.34, 24.05], [95.3, 3.22, 0.3, "Si 3.07", 8.57, 23.95], [221.3, 4.34, 0.44, "Si 2.13", 5.02, 18.71], [347.3, 4.16, 0.24, "Si 2.87", 3.52, 16.38], [515.3, 4.25, 0.03, "Si 2.78", 2.55, 15.25]]}}, "the_hardest_collision": {"about": "The step with the greatest force on the projectile, before anything had left. Its potential energy counts from the slab at rest and the projectile far away, and is a single point in each method on r²SCAN's structures. ", "fs": 39.0, "depth_Å": 2.35, "nearest_atom": "Si", "distance_Å": 1.41, "r²SCAN_force_eV_per_Å": 63.0, "the_projectile's_kinetic_energy_eV": 11.86, "potential_energy_eV": {"r²SCAN": 24.05, "r²SCAN+rVV10": 23.85, "PBEsol": 22.81, "RPBE": 24.43}, "the_methods'_spread": "1.62 eV, which is 3% of the impact's energy"}, "starting_structure": {"about": "36 atoms at and beneath the first contact, relaxed in r²SCAN. All places are in Cartesian Å, with x and y from the aim, and z from the host's top. The line of flight crosses x = y = 0 at z = 0.00.", "cell": [[10.872, 10.872, 0.0], [-10.872, 10.872, 0.0], [0.0, 0.0, 24.9]], "r²SCAN_gap_on_these_k-points_eV": 1.62, "atoms": ["F 2.25 -1.19 0.98", "F -0.67 -3.47 0.95", "F 3.07 3.04 0.59", "F -2.63 0.88 0.50", "F 0.45 2.84 0.39", "F -2.75 -2.21 0.35", "Si 3.83 1.78 0.00", "Si 2.89 -0.31 -0.19", "Si -1.35 -2.68 -0.23", "F -1.09 4.78 -0.22", "F -0.53 -1.34 -0.53", "Si 4.98 -1.44 -0.78", "F 1.42 -3.17 -0.81", "Si -0.11 3.68 -0.85", "Si 2.55 -4.32 -0.96", "F -3.98 2.47 -1.01", "Si -2.98 1.19 -1.02", "Si -4.15 -0.49 -2.12", "Si 1.43 4.89 -2.14", "Si 4.21 -3.18 -2.16", "Si -1.27 2.22 -2.23", "Si -1.75 -3.68 -2.29", "Si 2.06 0.00 -2.35", "Si 3.75 1.75 -2.37", "Si -2.72 -1.87 -3.47", "Si 0.17 0.88 -3.48", "Si 2.79 3.55 -3.52", "Si 0.06 -4.61 -3.51", "Si -2.57 3.65 -3.56", "Si 2.89 -1.82 -3.59", "Si -1.26 -0.51 -4.78", "Si 1.42 -3.18 -4.83", "Si 1.43 2.25 -4.92", "Si 4.21 -0.51 -5.00", "Si -2.61 0.89 -6.18", "Si 0.07 -1.83 -6.22"]}, "run_times": ["r²SCAN relaxation in VASP (176 atoms): 3,871 s on 32 vCPUs (AMD EPYC).", "single points of a free atom or molecule in VASP, in several spin states (r²SCAN), 2 runs (1 to 3 atoms): 32 to 54 s each on 16 vCPUs (AMD EPYC).", "a leg of a r²SCAN trajectory in VASP, 8 runs (177 atoms): 1,554 to 8,155 s each on 32 vCPUs (AMD EPYC, Intel Xeon).", "single points in VASP (r²SCAN, r²SCAN+rVV10, PBEsol, RPBE), 2 runs (176 to 177 atoms): 600 to 654 s each on 32 vCPUs (AMD EPYC).", "single points of a free atom or molecule in VASP, in several spin states (r²SCAN, r²SCAN+rVV10, PBEsol, RPBE) (1 atoms): 54 s on 16 vCPUs (AMD EPYC).", "r²SCAN single point in VASP, with Bader's charges by critic2 (176 atoms): 1,008 s on 32 vCPUs (AMD EPYC)."]}